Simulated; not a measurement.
{"formula": "FrSrAsO4", "space_group": "P2_1/m", "property": "band gap", "method": {"name": "HSE06, without phonons or spin–orbit coupling, but for the values that name the coupling", "program": "dft", "known_error": "In our tests on crystals other than halides to which it gave 4 to 6 eV, HSE06 missed 14 measured band gaps by 0.4 eV on average, nearly always too narrow, and 28 edges of absorption by as much, either way."}, "notes": ["The change that spin–orbit coupling makes to the gap is from HSE06 made self-consistent with it.", "Coordinates of k are in the reciprocal axes of the conventional cell.", "The remaining notes are on the crystal's structure and ground state.", "Nearly all the compounds of Fr from which the hull is built are copies of like elements' compounds, so a missing competing phase is likelier than usual."], "structure": {"cell": {"a": 6.103, "b": 6.054, "c": 8.145, "beta": 107.27}, "sites": [["Fr", "2e", 0.2043, 0.25, 0.4319], ["Sr", "2e", 0.277, 0.25, 0.9539], ["As", "2e", 0.7342, 0.25, 0.8421], ["O", "2e", 0.8977, 0.25, 0.7069], ["O", "2e", 0.912, 0.25, 0.0465], ["O", "4f", 0.4446, 0.5283, 0.1848]], "relaxed_in": "r²SCAN", "starting_structure": "a guess, made by putting other elements into another crystal's structure, with its cell estimated from like compounds, by learned potentials and a fit to DFT's volumes"}, "values": {"band_gap_eV": 5.45, "gap_type": "direct", "valence_top_at": "Γ", "conduction_bottom_at": "Γ", "least_direct_gap_eV": 5.45, "band_gap_with_spin_orbit_eV": 5.45, "gap_type_with_spin_orbit": "indirect, but nearly direct", "least_direct_gap_with_spin_orbit_eV": 5.46}, "ground_state": {"method": "r²SCAN", "program": "dft", "energy_above_hull_meV_per_atom": 16, "band_gap_eV": 4.45, "band_gap_with_spin_orbit_eV": 4.45, "magnetic_order": "none"}, "notes_on_the_results": {"notes": ["The valence bands are as high at the zone-boundary point k = (0, 0, 0.5), to within 0.01 eV."]}, "run_times": {"this_property": ["HSE06 single point with band energies (14 atoms, 3×3×3 k-mesh, bands at 8 k-points): 27 s on 16 vCPUs (Intel Xeon).", "HSE06 single point (14 atoms, 18 k-points): 13 s on 16 vCPUs (Intel Xeon).", "HSE06+SOC single point (14 atoms, 18 k-points): 2.2 min on 32 vCPUs (AMD EPYC).", "Together these used 81 vCPU-minutes."]}}